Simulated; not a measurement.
{"formula": "KSb2Cl7", "space_group": "P-1", "property": "Bader charges", "method": {"name": "r²SCAN+rVV10, with Bader's analysis of the density", "program": "our DFT code", "known_error": "In our tests on over 100 crystals, our DFT code's and VASP's mean charges of an element differed by 0.01 e in the median, and by about 0.3 e at most, in perchlorates, where our DFT code's match a calculation with all the electrons."}, "notes": ["Sites are numbered by element in the order of the structure's list, and are given only where an element's atoms differ by 0.05 e or more.", "A Bader charge is not an oxidation state: in a salt it's usually smaller, and in an alloy it also counts how the atoms share the space.", "Our own script averages the atoms' charges, and gives any maximum of the density on a bond between two like atoms of a non-metal or metalloid to those atoms.", "The values leave out spin–orbit coupling.", "The remaining notes are on the crystal's structure and ground state.", "The gap of a halide in r²SCAN+rVV10 is typically 25 to 35% too narrow, by our tests."], "structure": {"cell": {"a": 6.796, "b": 8.86, "c": 10.54, "alpha": 76.22, "beta": 74.95, "gamma": 72.85}, "sites": [["K", "2i", 0.0848, 0.1779, 0.1385], ["Sb", "2i", 0.2937, 0.6424, 0.1537], ["Sb", "2i", 0.4695, 0.2521, 0.5031], ["Cl", "2i", 0.0859, 0.2564, 0.81], ["Cl", "2i", 0.2534, 0.501, 0.9839], ["Cl", "2i", 0.2215, 0.3349, 0.3377], ["Cl", "2i", 0.2585, 0.8524, 0.3291], ["Cl", "2i", 0.2962, 0.9501, 0.6236], ["Cl", "2i", 0.3365, 0.8718, 0.9764], ["Cl", "2i", 0.3231, 0.565, 0.6362]], "relaxed_in": "r²SCAN+rVV10", "starting_structure": "a guess, made by putting other elements into another crystal's structure, and relaxing or resizing it with learned potentials"}, "values": {"mean_charges_e": {"K": 0.89, "Sb": 1.7, "Cl": -0.61}, "charges_of_unlike_sites_e": {"Cl1": -0.59, "Cl2": -0.63, "Cl3": -0.64, "Cl4": -0.65, "Cl5": -0.58, "Cl6": -0.62, "Cl7": -0.58}, "mean_basin_volumes_Å3": {"K": 22.2, "Sb": 20.4, "Cl": 31.8}}, "ground_state": {"method": "r²SCAN+rVV10", "program": "our DFT code", "energy_above_hull_meV_per_atom": 2, "magnetic_order": "none"}, "run_times": {"this_property": ["Our DFT code, r²SCAN+rVV10 single point with Bader charges (20 atoms, 72 k-points): 21 s on 16 vCPUs (AMD EPYC)."]}}